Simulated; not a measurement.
{"formula": "SiTe2", "space_group": "P2_1/c", "property": "effective masses", "method": {"name": "r²SCAN+rVV10 without spin–orbit coupling or phonons, as the bare bands' conductivity masses, averaged over each edge's carriers at 300 K", "program": "The DFT code and BoltzTraP2 26.3.1", "known_error": "In our tests against HSE06 with spin–orbit coupling, r²SCAN's mean masses were 8% off for the electrons of 12 semiconductors and 13% off for the holes of nine, which were mostly too light."}, "notes": ["The layers lie in the bc plane.", "A carrier's mass is the harmonic mean over directions.", "The distance to the next band is the least at one k-point, among the states within 0.1 eV of the edge.", "Spin–orbit coupling on its heavy atoms can change the masses markedly.", "Coordinates of k are in the reciprocal axes of the conventional cell.", "The remaining notes are on the crystal's structure and ground state.", "Without spin–orbit coupling, a narrow gap in r²SCAN+rVV10 of a compound of Sb, Te, Hg or Tl can be too wide as well as too narrow.", "With spin–orbit coupling a gap in r²SCAN+rVV10 is usually too narrow, so it needn't be nearer the real one than the gap without."], "caution": "Some of these results are doubtful; see the notes after them.", "structure": {"cell": {"a": 6.59, "b": 18.737, "c": 6.62, "beta": 95.35}, "sites": [["Si", "4e", 0.1208, 0.0651, 0.1188], ["Si", "4e", 0.3571, 0.1964, 0.3582], ["Te", "4e", 0.0121, 0.0499, 0.7449], ["Te", "4e", 0.017, 0.6816, 0.2551], ["Te", "4e", 0.4818, 0.1867, 0.7288], ["Te", "4e", 0.4954, 0.0794, 0.2362]], "relaxed_in": "r²SCAN+rVV10", "starting_structure": "a guess, made by putting other elements into another crystal's structure, and relaxing or resizing it with learned potentials"}, "values": {"electron_mass_mₑ": 1.4, "electron_masses_by_direction_mₑ": {"at 2° from [101]": 0.74, "at 3° from [10−1]": 1.5, "along b": 6.1}, "electron_mass_within_layers_mₑ": 1.7, "electron_density_of_states_mass_mₑ": 3.1, "effective_density_of_conduction_states_at_300_K_per_cm3": 1.4e+20, "conduction_bottom_at": "zone-boundary point k = (0.5, 0.5, −0.5)", "distance_to_the_next_conduction_band_eV": 0.0, "hole_mass_mₑ": 0.52, "hole_masses_by_direction_mₑ": {"at 2° from [10−1]": 0.34, "along b": 0.67, "at 2° from [101]": 0.72}, "hole_mass_within_layers_mₑ": 0.53, "hole_density_of_states_mass_mₑ": 0.5, "effective_density_of_valence_states_at_300_K_per_cm3": 8.9e+18, "valence_top_at": "Γ", "distance_to_the_next_valence_band_eV": 0.17}, "ground_state": {"method": "r²SCAN+rVV10", "program": "dft", "energy_above_hull_meV_per_atom": 9, "magnetic_order": "none"}, "notes_on_the_results": {"notes": ["Two bands meet at the conduction bottom, to within 5 meV.", "HSE06 puts the conduction bottom near k = (0.42, 0, −0.47), so the electrons' masses may differ from these.", "The remaining notes are on the crystal's structure and ground state.", "The crystal lies 9 meV per atom above another structure of this formula, one built by analogy with a form of SiS₂, in space group P2_1/c too, whose strongest bonds, judged by their lengths, form a three-dimensional network.", "The ground state's band edges weren't searched for again with spin–orbit coupling, so its gap with that may be too wide."]}, "run_times": {"this_property": ["r²SCAN+rVV10 single point with band energies, 6 runs (24 atoms, 12 k-points): from 20 s (bands at 32 k-points) to 2.1 min (bands at 320 k-points) on 16 vCPUs (AMD EPYC), summing to 8.6 min.", "r²SCAN+rVV10 single point with band energies (24 atoms, 12 k-points, bands at 1 k-point): 16 s on 4 vCPUs (AMD EPYC).", "BoltzTraP2, band interpolation and Boltzmann transport (24 atoms, 8 bands, 693 irreducible k-points): 13 s on 4 vCPUs (AMD EPYC).", "Together these used 2.3 vCPU-hours."]}}